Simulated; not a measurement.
{"property": "local vibrational modes of a defect", "host": "silicon", "formula": "Si", "defect": "Pt on a site of Si paired with S on a site of Si", "symbol": "Pt_Si–S_Si", "charge": "-2", "space_group_of_the_host": "Fd-3m", "series": ["Local modes of S on a site of Si paired with another defect, in silicon", "Local modes of Pt_Si–S_Si in silicon, by charge", "Local modes of Pt_Si–S_Si(-2) across hosts"], "method": "Every value is calculated by DFT, and not measured, in the plane-wave PAW program VASP 6.6.1, and is in the meta-GGA r²SCAN unless it's under another method's name. The cell has 216 sites, on the lattice of r²SCAN in our DFT code, with one mean-value k-point, a cutoff of 500 eV and the PAW files Pt_sv_GW, S_GW and Si. Its charge has a uniform background, and its forces no correction for that. Each run began with a rough one in PBEsol, from neutral atoms, whose mismatch in charge can set off a BRMIX warning there. The form and spin that it starts from were the lowest at this charge in HSE06, in a search of many sites, shapes and spins in our DFT code, on an earlier build, in which this charge is stable for some Fermi levels. That leaves out states whose carrier spreads into the host's bands. Such a search misses a lower form in about 4% of cases. r²SCAN relaxed that start, and moved the light atom (S#1) by ±0.02 Å along three axes. The other force constants began as the perfect supercell's in r²SCAN, with guessed springs for new bonds. Those that a local mode needs were then calculated, by further moves along it, until at least 95% of it lay along calculated moves. That analysis is by our own code. To compare methods, r²SCAN, the screened hybrid HSE06 and the GGAs PBEsol and RPBE were each set to relax the defect in a cell of 64 sites with one k-point, and to move it there along the highest of those modes, up to three (only the highest of a degenerate set), allowing for a small change in their shape. All keep that one lattice. Each method's own would change its values. There is no dispersion term, spin–orbit coupling, temperature or zero-point expansion of the lattice.", "lab_check": "For modes of heavier atoms, r²SCAN passed a check against 45 measured lines in semiconductors, with none in an oxide. It found no mode for one. Its harmonic values of the rest were 2.0% off on average and 9% at worst, and its changes between defects in one host were 8% off, with the right sign in 269 of the 270 that were over 3%. HSE06 was about 2% off, and PBEsol and RPBE 3 to 4% too low. Over both H and heavier atoms, 45 isotope shifts were 4.6% off. Most of the measured lines were read in abstracts, reviews and tables, and no mode in a gap of the host's bands was among them.", "known_error": "In four defects in silicon, a 2×2×2 k-mesh changed the local modes in this cell by at most 1.3%. But it changed the two of H beside Pt by 6% and 25%, and H beside Ag didn't converge on it, so a defect with a deep level and a soft bond can be much further off. Harder PAW files at 950 eV changed 115 defects' modes by 0.5% on average and 7% at most. Moving every atom changed three defects' by at most 0.2%. A mode near a band's edge can count as local in one cell and not in another, and one can be missed if it's weakly localised, above all in a gap, or if it lies mostly on a displaced neighbour. Under 1,000 cm⁻¹ HSE06's values, which come from its forces, are now and then rough. ", "definitions": "A local mode here lies outside the perfect crystal's phonon bands (over 1% above their top, or in a gap and 2.5% clear of them), and has at least 30% of its kinetic energy on the light atoms and their neighbours. The defect's other atoms may have modes of their own, which are given apart, and only where they were calculated and lie over 2% above the bands. The point group is that of the atoms within about 3 Å of the defect, to 0.05 Å. Modes that it makes degenerate are given as one, at their mean, since the cell's shape and its k-points can split them, and can lower the point group too. Wavenumbers are harmonic unless they're called anharmonic, and are for each element's commonest isotope. Whether a mode shows in infrared absorption or Raman scattering isn't calculated. A light atom's force constants and own wavenumbers are with every other atom held, along its three principal axes, and aren't lines of a spectrum. Its quartiles are those of the wavenumbers among which its kinetic energy along that axis is shared once all atoms move. Inside the host's bands these are rough, since they rest mostly on the perfect crystal's force constants, and are no sharp lines. A small v is a vacancy.", "notes": ["In the search this charge was stable over less than 0.15 eV of Fermi levels in HSE06 and not stable in r²SCAN, so it may not occur in equilibrium.", "HSE06 has no value for a mode that may mix strongly with others in that method, or that it found unstable.", "PBEsol has no value for a mode that may mix strongly with others in that method, or that it found unstable.", "RPBE has no value for a mode that may mix strongly with others in that method, or that it found unstable."], "structure_in_r²SCAN": {"shape": "One S lies between the sites, with 2 Si at 2.10 to 2.11 Å. One Pt lies 0.89 Å from a 4-fold site of Si, with 6 Si at 2.41 to 2.78 Å. A 4-fold site of Si is empty, 2.12 Å from the S and 1.47 Å from the Pt. Those two atoms are 3.42 Å apart. Of the host's other atoms, these have drawn apart: Si–Si from 2.36 to 3.74 Å.", "point_group": "C1", "atoms_Å": {"S#1": "0.000 0.000 0.000", "Si#2": "-0.906 -0.591 -1.804", "Si#3": "1.337 1.622 0.220", "Pt#4": "-2.480 -2.179 -0.898", "Si#5": "2.496 2.772 -1.434", "Si#6": "-1.724 1.336 -2.846"}, "largest_force_left_eV/Å": 0.009}, "electrons_in_r²SCAN": {"net_spin_μB": 0, "least_gap_within_one_spin_at_the_k_point_eV": 1.12, "energies_of_other_net_spins_above_it_unrelaxed_with_64_sites_and_one_k_point_eV": {"2 μB": 1.36}}, "top_of_the_host's_phonon_bands_in_r²SCAN": "519 cm⁻¹, from the force constants of a perfect cell of 216 sites.", "local_modes": [{"r²SCAN_wavenumber_cm⁻¹": 592, "degeneracy": 1, "lies": "14% above the host's phonon bands", "motion": "S#1 moves to and fro between Si#2 and Si#3, lengthening one distance as it shortens the other: an asymmetric stretch.", "shares_of_its_kinetic_energy": {"S#1": 0.51, "Si#3": 0.26, "Si#2": 0.18, "Si#5": 0.03}, "moves_for_a_longest_of_1": {"S#1": "-0.57 -0.59 -0.57", "Si#2": "0.23 0.10 0.58", "Si#3": "0.45 0.61 -0.14", "Si#5": "-0.11 -0.12 0.20", "Si#6": "0.00 0.11 -0.02"}, "changes_of_bonds_with_those_moves": {"S#1–Si#2": -1.53, "S#1–Si#3": 1.61}, "direction_of_S#1's_move": "1° from a ⟨111⟩ direction", "isotopes_in_r²SCAN": [{"change": "³⁴S in place of ³²S at S#1", "wavenumber_cm⁻¹": 584, "shift_cm⁻¹": -8.7}], "by_method_with_64_sites_and_one_k_point_cm⁻¹": {"r²SCAN": 590, "HSE06": 596, "PBEsol": 564, "RPBE": 570}, "methods'_range_as_%_of_their_mean": 5.4}, {"r²SCAN_wavenumber_cm⁻¹": 527, "degeneracy": 1, "lies": "1% above the host's phonon bands", "motion": "It's mostly a motion of other atoms, with under a tenth of its kinetic energy on S#1.", "shares_of_its_kinetic_energy": {"Si#3": 0.27, "Si#2": 0.18, "Si#5": 0.15, "S#1": 0.09, "Si#6": 0.07}, "moves_for_a_longest_of_1": {"S#1": "0.05 -0.08 0.53", "Si#2": "-0.33 0.06 -0.76", "Si#3": "0.55 0.52 -0.65", "Si#5": "-0.24 -0.18 0.70", "Si#6": "-0.04 -0.49 0.03"}, "changes_of_bonds_with_those_moves": {"S#1–Si#2": 1.23, "S#1–Si#3": 0.66}, "isotopes_in_r²SCAN": [{"change": "³⁴S in place of ³²S at S#1", "wavenumber_cm⁻¹": 526, "shift_cm⁻¹": -1.4}], "note": "In a cell of 64 sites with one k-point it changed its shape, or by over 6%, so its value is less sure, and the methods aren't compared on it."}], "light_atoms_in_r²SCAN": [{"atom": "S#1", "neighbours_Å": {"Si#2": 2.103, "Si#3": 2.113}, "angle_between_them_°": 125, "principal_axes": [{"axis": "0.56 0.56 0.61", "force_constant_eV/Å²": 25.5, "own_wavenumber_cm⁻¹": 465, "quartiles_cm⁻¹": [190, 590, 590]}, {"axis": "0.27 0.57 -0.78", "force_constant_eV/Å²": 10.0, "own_wavenumber_cm⁻¹": 292, "quartiles_cm⁻¹": [160, 220, 370]}, {"axis": "0.79 -0.60 -0.17", "force_constant_eV/Å²": 0.75, "own_wavenumber_cm⁻¹": 80, "quartiles_cm⁻¹": [40, 40, 40]}]}], "bonds_by_method_with_64_sites_and_one_k_point_Å": {"mean from S#1 to Si#2 and Si#3": {"r²SCAN": 2.11, "HSE06": 2.111, "PBEsol": 2.13, "RPBE": 2.129}}, "host_crystal": {"primitive_cell_Å": ["0.0000 2.7221 -2.7221", "-2.7221 -2.7221 0.0000", "0.0000 2.7221 2.7221"], "supercell_matrices": {"216 sites": [[-3, -6, -3], [-3, 0, 3], [-3, 0, -3]], "64 sites": [[-2, -4, -2], [-2, 0, 2], [-2, 0, -2]]}}, "run_times": ["r²SCAN relaxation, force constants and local modes, in VASP, in the main cell (216 atoms): 4,657 s on 32 vCPUs (AMD EPYC).", "r²SCAN relaxation and displacements, in VASP, in the small cell (64 atoms): 486 s on 16 vCPUs (AMD EPYC).", "HSE06 relaxation and displacements, in VASP, in the small cell (64 atoms): 844 s on 16 vCPUs (AMD EPYC).", "PBEsol relaxation and displacements, in VASP, in the small cell (64 atoms): 162 s on 16 vCPUs (AMD EPYC).", "RPBE relaxation and displacements, in VASP, in the small cell (64 atoms): 128 s on 16 vCPUs (Intel Xeon).", "r²SCAN single point at another spin, in VASP, in the small cell (64 atoms): 138 s on 16 vCPUs (AMD EPYC)."]}